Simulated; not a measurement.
{"property": "nucleation of a metal on a surface: a small cluster, flat against heaped", "metal": "Bi", "atoms": 4, "substrate": "bare WC(0001), ending in W", "series": ["Bi clusters on bare WC(0001), ending in W, by the number of atoms", "Clusters of 4 atoms on bare WC(0001), ending in W, by the metal", "Clusters of 4 Bi atoms, by the substrate"], "slab": "The slab was cut from the bulk crystal, with 7 atomic layers, and W outermost on both sides. The lowest 3 are held at the bulk's places. Its cell has 84 atoms.", "method": "Plane-wave PAW DFT, with a dipole correction, a 3×3 k-mesh and 0.15 eV of Gaussian smearing, from which the energies are extrapolated to none. r²SCAN+rVV10 (cutoff 450 eV) chose the structures. RPBE (420 eV) and PBEsol (420 eV) relaxed those again wherever they give a value, with no wider search. All are on r²SCAN+rVV10's lattice. In the DFT code each final energy had a search for lower electronic states with collinear spins, which doesn't try every magnetic order. There is no spin–orbit, zero-point or thermal term, and no vibrations were calculated. The free atom is in each method's lowest state, which needn't be the real atom's.", "search": "The learned potentials PET-MAD-S v1.6.0 and PET-OMat-S v1.0.0 (with D3) and a third one relaxed 466 random, grown and altered starts, and any that split or came within 4.3 Å of its periodic image was dropped. r²SCAN+rVV10 at 450 eV on a 2×2 k-mesh shifted off Γ began to relax 11 of their low structures, and went on with 3, of which 2 had the full settings. A potential also chose some of the relaxations' steps, but every structure here ends on DFT's own forces (at most 0.06 eV/Å, or 0.08 in the other relaxed methods).", "definitions": "A cluster is heaped if an atom sits on top of others, or stands over 1.2 Å above one and clearly further from the slab, so an upright one counts. Any other is called flat, and can be tilted, puckered or even three-dimensional. Either may be a saddle. One under which a bond of the slab has parted counts apart, as reacted. Reactions, alloying and defects weren't searched for. But for their difference, the energies are of the lower of flat and heaped, and a positive binding is a gain.", "known_errors": "This method missed our own marks against measurements. In r²SCAN+rVV10, dimers' binding on metals had a median error of 47% (0.09 eV; always guessing the measured median gives 34%), too strong in 6 of 14, with the right sign in 10 of 11 changes over 0.1 eV. Lone atoms' binding, nearly all on metals, had a median error of 26% (0.53 eV; always guessing the measured median gives 15%), too strong in 21 of 26, with the right sign in 48 of 62 changes over 0.1 eV. Whether the flat cluster of six is the lower gave the observed wetting in 50 of 59 pairs, and wrongly said 'wets' in 9 and 'does not wet' in 0, while guessing that metals alone are wetted gets 50. No nitride, silica or passivated face was among these. A search of twice the effort from another seed, on 25 random pairs of this sort, ended over 0.1 eV lower for 8 of 129 structures and as much higher for 1 (by at most 1.2 eV, or 11% of that one's binding against free atoms). It found 6 forms that the first hadn't, and missed 3. With a denser mesh (and a metal one layer thicker) or a wider sheet, the binding per atom of 12 clusters of four against free atoms moved by at most 0.09 eV (2%). Heaped less flat moved by at most 0.11 eV (10% of its mean size), but for one case whose new search missed the lowest heap, by 2.0 eV.", "doubts": ["Some of these results are doubtful; see the notes after them."], "energies_eV": {"heaped less flat, for the whole cluster (positive if flat is lower)": {"r²SCAN+rVV10": 2.77, "RPBE": 2.48, "PBEsol": 2.63}, "binding per atom, against lone adatoms": {"r²SCAN+rVV10": 0.07, "RPBE": 0.05, "PBEsol": 0.11}, "binding of the last atom, against a lone adatom": {"r²SCAN+rVV10": 0.07, "RPBE": 0.02, "PBEsol": 0.11}, "binding per atom, against free atoms": {"r²SCAN+rVV10": 4.25, "RPBE": 3.54, "PBEsol": 4.54}, "binding against two clusters, of 2 and 2 atoms": {"r²SCAN+rVV10": 0.45, "RPBE": 0.36, "PBEsol": 0.36}}, "agreement_on_the_sign": {"heaped less flat, for the whole cluster (positive if flat is lower)": "all 3 methods agree", "binding per atom, against lone adatoms": "all 3 methods agree"}, "structures_in_r²SCAN+rVV10": {"surface_cell_ang": [[10.07, 0.0], [-5.04, 8.72]], "flat": {"shape": "planar", "raised_atoms": 0, "distances_between_neighbours_ang": [3.58, 3.58, 3.58], "each_atom's_nearest_in_the_slab_ang": ["W 2.82, W 2.82, W 2.99", "W 2.82, W 2.82, W 2.99", "W 2.82, W 2.82, W 2.99", "W 2.92, W 2.92, W 2.92"], "heights_over_the_clean_slab's_highest_atom_but_H_ang": [2.3, 2.3, 2.3, 2.43], "largest_move_of_a_slab_atom_but_H_ang": 0.06, "bader_charge_e": -0.78, "atoms'_Hirshfeld_moments_muB": [0.0, 0.0, 0.0, 0.0], "moment_of_the_cell_muB": 0.0, "work_function_eV": 4.5, "binding_within_the_cluster_lifted_off_and_frozen_eV": 2.51, "binding_of_that_frozen_cluster_to_the_slab_eV": 14.49, "distance_to_its_periodic_image_ang": 5.6, "atoms_from_its_middle_ang": ["Bi -1.79 -3.10 -0.03", "Bi -1.79 3.10 -0.03", "Bi 3.58 0.00 -0.03", "Bi 0.00 0.00 0.10"], "nearest_slab_atoms_ang": ["W -3.41 -2.88 -2.33", "W -0.79 -4.39 -2.33", "W -3.41 2.88 -2.33", "W -0.79 4.39 -2.33", "W 4.20 1.52 -2.33", "W 4.20 -1.52 -2.33", "W -0.82 -1.42 -2.32", "W -0.82 1.42 -2.32", "W 1.64 0.00 -2.32"]}, "heaped": {"shape": "three-dimensional", "raised_atoms": 1, "distances_between_neighbours_ang": [2.96, 2.96, 2.96], "each_atom's_nearest_in_the_slab_ang": ["W 2.80, W 2.80", "W 2.80, W 2.80", "W 3.55", "W 2.80, W 2.80"], "heights_over_the_clean_slab's_highest_atom_but_H_ang": [2.34, 2.34, 3.75, 2.34], "largest_move_of_a_slab_atom_but_H_ang": 0.2, "bader_charge_e": -0.69, "atoms'_Hirshfeld_moments_muB": [0.0, 0.0, 0.0, 0.0], "moment_of_the_cell_muB": 0.0, "work_function_eV": 4.48, "binding_within_the_cluster_lifted_off_and_frozen_eV": 4.38, "binding_of_that_frozen_cluster_to_the_slab_eV": 9.85, "distance_to_its_periodic_image_ang": 6.6, "atoms_from_its_middle_ang": ["Bi -1.30 2.26 -0.35", "Bi -1.30 -2.26 -0.35", "Bi 0.00 0.00 1.06", "Bi 2.60 0.00 -0.35"], "nearest_slab_atoms_ang": ["W 0.05 2.99 -2.69", "W 2.56 1.54 -2.69", "W -2.61 -1.45 -2.69", "W 0.05 -2.99 -2.69", "W 2.56 -1.54 -2.69", "W -2.61 1.45 -2.69", "W 0.00 0.00 -2.49", "W -2.51 4.35 -2.72", "W 5.03 0.00 -2.72", "W -2.51 -4.35 -2.73"]}}, "lone_adatom": {"binding_against_the_free_atom_eV": {"r²SCAN+rVV10": 4.18, "RPBE": 3.48, "PBEsol": 4.43}, "in_r²SCAN+rVV10": {"each_atom's_nearest_in_the_slab_ang": ["W 2.76, W 2.77"], "heights_over_the_clean_slab's_highest_atom_but_H_ang": [2.31], "largest_move_of_a_slab_atom_but_H_ang": 0.1, "bader_charge_e": -0.22, "atoms'_Hirshfeld_moments_muB": [0.0], "moment_of_the_cell_muB": 0.0, "work_function_eV": 4.84}}, "free_atom's_unpaired_electrons": {"r²SCAN+rVV10": 3.0, "RPBE": 3.0, "PBEsol": 3.0}, "clean_slab_in_r²SCAN+rVV10": {"work_function_eV": 5.18}, "other_runs": "Those of the lone adatom, the clean slab and the other references are in this pair's record of two atoms, and each smaller cluster's in its own.", "notes_on_the_results": {"doubts": ["With 4 Bi a learned potential gave a lower structure that came too near its periodic image, such as an endless chain, so a larger cell may hold a lower and longer shape."]}, "run_times": ["relaxations with a learned potential, and not DFT, 5 runs (88 atoms): 1 to 16 s each on one shared H100.", "search for a cluster's structures on the learned potential PET-MAD-S v1.6.0 (88 atoms): 572 s on 8 vCPUs (AMD EPYC).", "search for a cluster's structures on the learned potential PET-OMat-S v1.0.0 (88 atoms): 303 s on 8 vCPUs (Intel Xeon).", "r²SCAN+rVV10 points of a first look at a cluster, in the DFT code, 4 runs (88 atoms): 10 to 19 s each on one H100.", "r²SCAN+rVV10 points of a first look at a cluster (first steps chosen on PET-MAD-S v1.6.0, corrected to them), in the DFT code, 3 runs (88 atoms): 17 to 21 s each on one H100.", "r²SCAN+rVV10 points of a first look at a cluster (first steps chosen on PET-OMat-S v1.0.0, corrected to them), in the DFT code, 4 runs (88 atoms): 16 to 22 s each on one H100.", "r²SCAN+rVV10 points that relax a cluster (first steps chosen on PET-MAD-S v1.6.0, corrected to them), in the DFT code (88 atoms): 17 s on one H100.", "r²SCAN+rVV10 points that relax a cluster, with the search for lower states, in the DFT code, 2 runs (88 atoms): 29 to 30 s each on one H100.", "RPBE points that relax a cluster, with the search for lower states, in the DFT code, 2 runs (88 atoms): 21 to 22 s each on one H100.", "PBEsol points that relax a cluster, with the search for lower states, in the DFT code, 2 runs (88 atoms): 19 s each on one H100.", "r²SCAN+rVV10 single points of a cluster lifted off its slab, with the search for lower states, in the DFT code, 2 runs (4 atoms): 14 s each on one H100."]}